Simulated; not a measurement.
{"reaction": "Zn(C2H5)2 + H2O2 → Zn(C2H5)(OOH) + C2H6", "what": "Protolysis in the gas: the OOH of H2O2 takes the place of C2H5 on Zn, and that leaves with its H.", "about": "One reaction of two uncharged molecules in the gas. The first is a precursor for atomic layer or chemical vapour deposition, a fragment of one or the product of its earlier exchanges, and the other a co-reactant, etchant, by-product or radical that it may meet. Such reactions run where doses overlap, and are only analogues of those on a surface. The reaction was listed by rule, so the same pair may react faster in another way, and its molecules may never have been made. Each is taken as a monomer, though some, such as BH3 and many of Al's, dimerise. Formulas show which atoms are joined, and no multiple bonds.", "method": {"program": "PySCF 2.15.1, in Gaussian basis sets with density fitting. Elements beyond Kr have scalar-relativistic core potentials, and lighter ones no relativity.", "search": "The learned potential OrbMol-v2 searched each molecule's shapes, conformers and spins. It sought the path from random guesses with the bonds half made, and by drawing the free molecules together, and followed each saddle down on both sides. Isomers of one complex are taken to interconvert freely.", "structures": "The lowest few forms of each molecule and the lowest path's saddles were relaxed in ωB97X-D3(BJ), in def2-TZVP with def2-SVP on C and H. So were that path's intermediates, and the reactants' complex and the deepest one where the potential binds them by over 34 kJ/mol, in one whole spin. That functional also gave the harmonic vibrations (by finite differences), the dipoles, the Mayer bond orders and the Hirshfeld charges, whose free atoms are spherical, spin-restricted Hartree–Fock ones.", "energies": "Single points on those structures in def2-TZVPD, with no counterpoise correction. ωB97M-V is the main method, and each molecule has the spin that is lowest in it. Open shells are unrestricted, and so is a singlet saddle, pair's complex or molecule with a partly filled d shell, where ωB97X-D3(BJ) finds that lower. Those states were tested for stability only in that functional, from which the others start. The d⁰ molecules of Cr, Ru and Os were tested too, unless a doubt says otherwise, but are taken as open shells only where all four functionals prefer that by 8 kJ/mol or more, since exact exchange favours it. Other singlet molecules are restricted and untested. r²SCAN has no exact exchange, and usually puts barriers too low. Spin–orbit coupling is left out, but for the levels of free O, OH and halogen atoms, which are from separate first-order PBE0 runs in our DFT code.", "CCSD(T)": "On restricted Hartree–Fock orbitals with a frozen core, in def2-TZVPP, plus MP2's change on going to def2-QZVPP. It isn't extrapolated to a complete basis. Transition metals' outer s and p shells, and the d shells of Ga to Br and In to I, are correlated in these valence bases with no counterpoise correction, which overbinds their saddles and complexes (by up to 26 kJ/mol, or 39%, in a few tests in MP2).", "thermal_terms": "Ideal gases at 1 bar, of rigid rotors with unscaled harmonic vibrations, each in one conformer. The entropy of modes under about 100 cm⁻¹ is damped by Grimme's formula. All the methods share these terms.", "rates": "Transition-state theory from the free reactants over each saddle, with Eckart's tunnelling. That is in series with their meeting, as hard spheres 5 Å across, and with the products' parting, by detailed balance with such a meeting (or for a single product, with its falling apart at kT/h). They're forward rates, in the limit of high pressure, with any complex in a steady state. An error of 10 kJ/mol changes one eightfold at 300 °C. The shared entropies' error can be tenfold too, and isn't in the spread."}, "known_errors": ["Against measurements on small molecules, ωB97M-V missed three of our five marks. Its reaction enthalpies are off by 7 kJ/mol on average (8%) in 27 cases with no transition metal, which passed, and by 20 (24%) in 14 with one, which missed. Its 16 rates of abstraction are off threefold on average, which passed. Its 12 other rates are off twentyfold, and their changes between like cases by 106%, which missed. The worst are its only two of transition metals: Ti(NMe2)4 with NH3 is ten million times too slow, for no known reason, and Fe(CO)4 with H2, which changes spin, 20,000 times too fast. Its 20 activation energies are off by 7 kJ/mol (42%), which missed. In that order CCSD(T), which lacks that Ti case, is off by 6%, 16%, elevenfold, eightfold and 21%. Four more cases have no calculated rate. Nearly all the rates are of silanes and germanes, and none is of Mo, W, Ru, Rh or Ir, nor of an exchange between centres, a silylation, an addition to an oxo or a transfer of O.", "In 47 random cases with a rate, most of them small, a separate search from other random starts gave one over ten times higher in 1 (2%), by 300,000 times, and over ten times lower in 2.", "DFT refines only the potential's lowest saddle for a stage, unless that fails. "], "molecules": {"Zn(C2H5)2": {"spin": "singlet", "reacting_bonds": ["Zn–C 1.96 Å, order 0.97"], "charges_e": ["Zn +0.48"], "dipole_D": 0.13, "symmetry_number": 2}, "H2O2": {"spin": "singlet", "reacting_bonds": ["H–O 0.97 Å, order 0.98"], "dipole_D": 1.85, "symmetry_number": 2}, "Zn(C2H5)(OOH)": {"spin": "singlet", "reacting_bonds": ["Zn–O 1.82 Å, order 0.80; summed over that group's 2 donor atoms, 0.88"], "charges_e": ["Zn +0.55"], "dipole_D": 1.97, "symmetry_number": 1}, "C2H6": {"spin": "singlet", "reacting_bonds": ["H–C 1.10 Å, order 0.98"], "dipole_D": 0.0, "symmetry_number": 6}}, "reaction_enthalpy_at_298_K_kJ_mol": {"ωB97M-V": -79.5, "PW6B95-D3(BJ)": -82.7, "PBE0-D3(BJ)": -75.2, "r²SCAN-D4": -87.5, "CCSD(T)": -77.8, "range": "12.3 kJ/mol, 15% of their mean size", "signs": "agree"}, "of_which_zero_point_kJ_mol": 1.4, "reaction_entropy_at_298_K_J_mol_K": -2.3, "ωB97M-V_reaction_free_energy_at_1_bar_kJ_mol": {"100 °C": -78.6, "200 °C": -78.3, "300 °C": -78.0, "400 °C": -77.6}, "paths": [{"whole_spin": "singlet", "tries": 180, "path": "The lowest found. A lower one may exist.", "stages": [{"saddle_between": "the reactants' complex and the products' complex, by descents on the potential, whose saddle is like this one", "imaginary_mode_cm-1": "1201i", "enthalpy_over_the_free_reactants_at_298_K_kJ_mol": {"ωB97M-V": 52.6, "PW6B95-D3(BJ)": 51.6, "PBE0-D3(BJ)": 47.2, "r²SCAN-D4": 30.7, "CCSD(T)": 45.0, "range": "21.9 kJ/mol, 48% of their mean size", "signs": "agree"}, "of_which_zero_point_kJ_mol": -5.6, "entropy_at_298_K_J_mol_K": -163.4, "parting": ["Zn–C 2.18 Å, order 0.51", "H–O 1.28 Å, order 0.39"], "forming": ["Zn–O 2.18 Å, order 0.26; summed over that group's 2 donor atoms, 0.46", "H–C 1.38 Å, order 0.46"], "charge_on_the_first_reactants_atoms_e": 0.17, "structure_Å": "Zn 0.00 0.00 0.00; C 0.24 -1.89 -0.43; H -0.68 -2.43 -0.14; H 0.31 -2.00 -1.52; C 1.46 -2.51 0.25; H 1.40 -2.44 1.35; H 2.40 -2.01 -0.05; H 1.58 -3.58 0.00; C -1.17 1.83 -0.26; H -2.01 2.17 0.36; H -1.67 1.17 -1.00; C -0.51 3.01 -0.99; H -1.23 3.61 -1.57; H 0.27 2.67 -1.70; H -0.02 3.69 -0.27; O 1.60 1.19 0.87; H 1.88 2.09 0.67; O 0.47 1.37 1.77; H -0.40 1.60 0.85"}]}], "rates": {"°C": [100, 200, 300, 400], "log10_rate_constant_cm3_per_molecule_and_s": {"ωB97M-V": [-21.9, -20.4, -19.4, -18.6], "PW6B95-D3(BJ)": [-21.8, -20.3, -19.3, -18.5], "PBE0-D3(BJ)": [-21.2, -19.8, -18.9, -18.2], "r²SCAN-D4": [-18.9, -18.0, -17.4, -16.9], "CCSD(T)": [-20.9, -19.6, -18.7, -18.0], "range": [3.0, 2.4, 2.0, 1.7]}, "ωB97M-V_log10_chance_per_collision": [-12.6, -11.1, -10.1, -9.3], "ωB97M-V_limited_at_300_°C_by": "a saddle", "ωB97M-V_tunnelling_factor_at_the_highest_saddle": [2.8, 1.8, 1.5, 1.3]}, "run_times": ["search over shapes, conformers and spins, with the learned potential OrbMol-v2, 4 runs (4 to 15 atoms): 12 to 31 s each on 4 vCPUs (AMD EPYC).", "ωB97X-D3(BJ) relaxations and vibrations, and single points in four functionals, in PySCF, 2 runs (11 to 15 atoms): 219 to 303 s each on 8 vCPUs (AMD EPYC).", "ωB97X-D3(BJ) relaxations and vibrations, and single points in four functionals, in PySCF, 2 runs (4 to 8 atoms): 23 to 34 s each on 4 vCPUs (AMD EPYC).", "search for a reaction's path, with the learned potential OrbMol-v2, 2 runs (19 atoms): 540 to 568 s each on 16 vCPUs (AMD EPYC).", "ωB97X-D3(BJ) saddle search and vibrations, and single points in four functionals, in PySCF (19 atoms): 1,367 s on 8 vCPUs (Intel Xeon).", "CCSD(T) in a triple-zeta basis, and MP2 in that and a quadruple-zeta one, in PySCF (19 atoms): 5,009 s on 32 vCPUs (AMD EPYC).", "CCSD(T) in a triple-zeta basis, and MP2 in that and a quadruple-zeta one, in PySCF, 2 runs (11 to 15 atoms): 474 to 1,568 s each on 16 vCPUs (AMD EPYC).", "CCSD(T) in a triple-zeta basis, and MP2 in that and a quadruple-zeta one, in PySCF, 2 runs (4 to 8 atoms): 10 to 32 s each on 4 vCPUs (AMD EPYC, Intel Xeon)."]}